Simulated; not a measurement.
{"formula": "SrMnN2", "space_group": "Cmce", "property": "Bader charges", "method": {"name": "r²SCAN, with Bader's analysis of the density", "program": "our DFT code", "known_error": "In our tests on over 100 crystals, our DFT code's and VASP's mean charges of an element differed by 0.01 e in the median, and by about 0.3 e at most, in perchlorates, where our DFT code's match a calculation with all the electrons."}, "notes": ["A Bader charge is not an oxidation state: in a salt it's usually smaller, and in an alloy it also counts how the atoms share the space.", "Our own script averages the atoms' charges, and gives any maximum of the density on a bond between two like atoms of a non-metal or metalloid to those atoms.", "The remaining notes are on the crystal's structure and ground state.", "r²SCAN can choose the wrong magnetic order, or give one to a crystal that really has none."], "caution": "The crystal's structure or ground state is in some doubt; see the notes after the results.", "structure": {"cell": {"a": 5.468, "b": 11.468, "c": 7.307}, "sites": [["Sr", "8f", 0, 0.1702, 0.0738], ["Mn", "8f", 0, 0.0641, 0.6394], ["N", "8e", 0.25, 0.3595, 0.25], ["N", "8f", 0, 0.099, 0.4005]], "relaxed_in": "r²SCAN", "starting_structure": "a guess, made by putting other elements into a structure that a learned potential had relaxed, and scaling its cell"}, "values": {"mean_charges_e": {"Sr": 1.51, "Mn": 1.39, "N": -1.45}, "mean_basin_volumes_Å3": {"Sr": 17.3, "Mn": 9.5, "N": 15.2}}, "ground_state": {"method": "r²SCAN", "program": "our DFT code", "energy_above_hull_meV_per_atom": 36, "magnetic_order": "antiferromagnetic"}, "notes_on_the_results": {"notes": ["The remaining notes are on the crystal's structure and ground state.", "The crystal's relaxation moved far from the starting structure.", "Calculated moments can open a gap as narrow as this crystal's in one that is really a metal, as r²SCAN's do in TaSe₂, though a real gap may also be wider."]}, "run_times": {"this_property": ["Our DFT code, r²SCAN single point with Bader charges (16 atoms, 192 k-points, spin-polarised): 34 s on 16 vCPUs (AMD EPYC)."]}}